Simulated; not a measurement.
{"subject": "Diffusion of Cl in place of Mo, with one Mo vacancy, along the (211) twin boundary of MoSi2 (C11b)", "series": ["Vacancies, alone or with a guest, diffusing along the (211) twin boundary of MoSi2 (C11b), in which the moving element changes", "Diffusion of Cl in place of Mo, with one Mo vacancy, along grain boundaries of MoSi2 (C11b), in which the boundary changes"], "method": "Plane-wave PAW r²SCAN, at a cutoff of 450 eV, with no spin–orbit coupling, zero-point energy, tunnelling or entropy. The periodic cell has 162 sites and one defect, 8.4 Å from its images. Its size is fixed, as are the atoms at its second boundary, 12.9 Å away. The perfect crystal's cell has 81 sites, and meshes that are about as dense. A learned potential proposed the defect's forms and the hops between them, some of several atoms at once, within about 4.5 Å of the boundary. An optimiser of ours then relaxed on r²SCAN's forces the forms that might be lowest, and the forms and saddles of the lowest routes, aiming at 0.03 eV/Å, on 4 k-points and with a Gaussian smearing of 0.25 eV. Those runs had no spin. It passed by those of the host's hops that the potential, corrected by the case's DFT results, put about 0.3 eV or more under their route's top. Hops in which atoms pass from site to site in a ring round the cell, or that take an antisite about half its width from the rest of the defect, were left out. Each relaxed hop was traced from end to end, in steps that move no atom by more than about 1 Å, so a short one may have no points but its ends and its top. No frequencies were calculated. Each energy is a single point on 27 k-points, with a search for lower electronic states, extrapolated from a smearing of 0.15 eV. There the program solves a few k-points and interpolates to the rest, and the search's trials take a coarser mesh. The other methods are such single points on r²SCAN's deciding structures, on 27 k-points, scaled to their own volume of MoSi2: PBEsol (390 eV, lengths × 0.9978) and RPBE (390 eV, lengths × 1.0101). Lengths, charges and moments are r²SCAN's. A route is a chain of hops that carries Cl on without end, at least partly along the named direction, and its migration barrier is its highest point over that defect's lowest form. A guest and its vacancy or extra atom travel together, within about half the cell's width, so routes on which they part are left out. Of the host's atoms only Mo was sent from site to site, so forms and routes with antisites weren't sought, though any that turned up count. They could raise or lower the barrier. Each migration barrier counts from the lowest state in its own cell, so where the boundary binds the mover it can have a higher one than the crystal and still carry more.", "known_errors": "In random cases without a gap, a second search, twice as hard and on another potential, changed the easiest direction's value by 0.03 eV on average (2% of the mean value), and by over 0.1 eV in 4 of 32, and the other direction's by 0.02 eV on average (1% of the mean value), and by over 0.1 eV in 3 of 32. In tests, mostly of metals' grain boundaries, a new search in a cell of about twice the area changed the easiest direction's value by 0.15 eV on average (8% of the mean value), and by over 0.1 eV in 7 of 12, and the other direction's by 0.13 eV on average (6% of the mean value), and by over 0.1 eV in 3 of 11. One ordered boundary or interface at 0 K isn't a real one, which is more disordered and has many routes. ", "lab_check": "Too few measurements could be compared to pass or fail our migration barriers in conducting compounds. The mean error of r²SCAN was 1.56 eV for 3 loosely measured activation energies of guests in films of TiN (205% of their size, with all of ours too high). Such measurements disagree widely, and a film may have open gaps between its grains.", "clean_boundary": {"method": "r²SCAN", "crystal": "C11b", "disorientation_deg": 42.11, "energy_J_m2": 1.551, "excess_volume_A": 0.22, "work_of_separation_J_m2": 3.24, "roomiest_hole_radius_A": 2.23, "roomiest_hole_radius_in_the_bulk_A": 1.73, "repeat_in_coincidence_cells": 1, "found_by": "A search of 886 trials on interatomic potentials, ranked by the learned PET-MAD, varied the grains' slide, the boundary's number of atoms and its repeat, at the crystal's composition. r²SCAN relaxed the lowest candidates, and this is the lowest of those that ended soundly, or the simplest that ties with it."}, "doubts": ["Some of these results are doubtful; see the notes after them."], "in_the_perfect_crystal": [{"defect": "Cl in place of Mo, with one Mo vacancy", "searched": {"PET-MAD": {"starts": 20, "forms": 21, "paths": 204}, "r²SCAN": {"forms": 2, "paths": 1, "further_tops_looked_at": 1}}, "forms": [{"form": "A", "Cl": {"neighbours_A": {"Si": [2.33, 2.33, 2.33, 2.33]}, "next_atom_beyond_those_A": 3.11, "Voronoi_volume_A3": 17.0, "from_the_nearest_Mo_site_A": 1.59, "Bader_charge_e": -1.03}, "emptiest_Mo_site_before_it_was_emptied": {"neighbours_A": {"Si": [2.6, 2.6, 2.6, 2.6, 2.6, 2.6, 2.6, 2.6, 2.62, 2.62], "Mo": [3.2, 3.2, 3.2, 3.2]}, "next_atom_beyond_those_A": 4.14, "Voronoi_volume_A3": 13.3}, "nearest_atom_to_that_site_now_A": 1.61, "Cl_to_that_A": 1.61, "over_the_lowest_form_eV": {"r²SCAN": 0.0}}, {"form": "B", "Cl": {"neighbours_A": {"Si": [2.24, 2.37, 2.48, 2.66, 2.78], "Mo": [2.42]}, "next_atom_beyond_those_A": 2.99, "Voronoi_volume_A3": 14.7, "from_the_nearest_Mo_site_A": 0.97, "Bader_charge_e": -0.93}, "emptiest_Mo_site_before_it_was_emptied": {"neighbours_A": {"Si": [2.6, 2.6, 2.6, 2.6, 2.6, 2.6, 2.6, 2.6, 2.62, 2.62], "Mo": [3.2, 3.2, 3.2, 3.2]}, "next_atom_beyond_those_A": 4.14, "Voronoi_volume_A3": 13.3}, "nearest_atom_to_that_site_now_A": 2.16, "Cl_to_that_A": 3.97, "over_the_lowest_form_eV": {"r²SCAN": 1.25}}], "main_hops": [{"hop": 1, "between_forms": ["A", "B"], "atoms_that_move_A": [["Mo", 3.23], ["Cl", 0.89]], "Cl_at_the_top": {"neighbours_A": {"Si": [2.28, 2.3, 2.41, 2.61], "Mo": [2.39]}, "next_atom_beyond_those_A": 3.11, "Voronoi_volume_A3": 16.1, "Bader_charge_e": -0.94}, "top_over_its_two_ends_eV": {"r²SCAN": [5.92, 4.67]}, "top_over_the_lowest_form_eV": {"r²SCAN": 5.92}}], "lowest_route_in_any_direction": {"hops_in_a_repeat": 8, "repeat_A": 3.2, "highest_hop": 1, "migration_barrier_eV": {"r²SCAN": 5.92, "PBEsol": 5.82, "RPBE": 5.49}}}], "at_the_boundary": [{"defect": "Cl in place of Mo, with one Mo vacancy", "searched": {"PET-MAD": {"starts": 86, "forms": 218, "paths": 329}, "r²SCAN": {"forms": 19, "further_tops_looked_at": 2}}, "forms": [{"form": "A", "Cl": {"height_A": 1.51, "neighbours_A": {"Si": [2.26, 2.47], "Mo": [2.5]}, "next_atom_beyond_those_A": 2.93, "Voronoi_volume_A3": 17.8, "from_the_nearest_Mo_site_A": 1.16, "Bader_charge_e": -0.81}, "emptiest_Mo_site_before_it_was_emptied": {"height_A": 1.56, "neighbours_A": {"Si": [2.49, 2.55, 2.58, 2.59, 2.61, 2.61, 2.61, 2.62, 2.64]}, "next_atom_beyond_those_A": 3.13, "Voronoi_volume_A3": 14.0}, "nearest_atom_to_that_site_now_A": 1.72, "Cl_to_that_A": 4.45, "host_atoms_well_off_their_sites": 1, "over_the_lowest_form_eV": {"r²SCAN": 0.0}}], "main_hops": [], "lowest_route_along_[1-20]": "None was finished.", "lowest_route_along_[21-5]": "None was finished."}], "no_result": "These searches give no migration barrier along the boundary.", "notes_on_the_results": {"doubts": ["In the perfect crystal a lone Mo vacancy's lowest route passes through antisites in r²SCAN. Those weren't sought systematically beside the guest, so the guest's barrier may be too high, and its values don't compare with that vacancy's."]}, "run_times": ["search for forms and paths on the learned potential PET-MAD (161 atoms): 5,540 s on 16 vCPUs (Intel Xeon).", "force constants on the learned potential PET-MAD, from which DFT's optimiser starts, 3 runs (161 atoms): 46 to 303 s each on 8 vCPUs (Intel Xeon).", "r²SCAN relaxations of forms, paths and saddles in the DFT code, 3 runs (161 atoms): 32 to 118 s each on one H100.", "search for forms and paths on the learned potential PET-MAD, 8 runs (80 to 161 atoms): 20 to 2,642 s each on 8 vCPUs (AMD EPYC, Intel Xeon).", "r²SCAN single point, with a search for lower electronic states, in the DFT code (161 atoms): 35 s on one H100.", "PBEsol stresses of the perfect crystal, for its lattice, in the DFT code (3 atoms): 20 s on 16 vCPUs (AMD EPYC).", "PBEsol single point, with a search for lower electronic states, in the DFT code, 2 runs (161 to 162 atoms): 23 to 30 s each on one H100.", "RPBE stresses of the perfect crystal, for its lattice, in the DFT code (3 atoms): 19 s on 16 vCPUs (AMD EPYC).", "RPBE single point, with a search for lower electronic states, in the DFT code, 2 runs (161 to 162 atoms): 18 to 26 s each on one H100.", "r²SCAN single point, with a search for lower electronic states, in the DFT code (162 atoms): 27 s on one H200.", "r²SCAN relaxations of forms, paths and saddles in the DFT code, 5 runs (80 atoms): 209 to 2,207 s each on 8 vCPUs (AMD EPYC 9755).", "r²SCAN single point, with a search for lower electronic states, in the DFT code, 4 runs (80 to 81 atoms): 231 to 393 s each on 8 vCPUs (AMD EPYC, AMD EPYC 9755).", "PBEsol single point, with a search for lower electronic states, in the DFT code, 3 runs (80 to 81 atoms): 141 to 192 s each on 8 vCPUs (AMD EPYC, AMD EPYC 9755).", "RPBE single point, with a search for lower electronic states, in the DFT code, 3 runs (80 to 81 atoms): 163 to 194 s each on 8 vCPUs (AMD EPYC, AMD EPYC 9755)."]}